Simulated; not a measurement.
{"formula": "V3W3Ge2", "space_group": "R32", "property": "orbital make-up of the electronic states", "method": {"name": "r²SCAN, with Löwdin's projections of the states", "program": "our DFT code", "known_error": "In our tests on 61 crystals, our DFT code and VASP agreed within 0.05 eV on a centre and 1 point on a share nine times in ten, but another choice of orbitals often changes a share by 10 to 60% of itself, and typically moves a centre by 0.1 eV, or by 0.3 for an early metal's d and 0.7 for a metal's p."}, "notes": ["Our DFT code projects the states on free atoms' orbitals, made orthogonal by Löwdin's method, and our own script averages over energy, so counts and shares are approximate.", "A shell's centre is the mean energy of the middle 80% of its filled states, over all its element's atoms, and its marks are the means around their 10% and 90% points. Its count includes its share of the bonds, so a formally empty shell has one too.", "Energies are from the Fermi level, and states are counted down to −17 eV. A shell may have gaps between its marks, so its centre is a mean and needn't be a level. Weight in a distant band can pull a mark far out, and the centre too.", "Densities of states are of both spins, and are converged to about 5%, except beside narrow peaks and in dips. Those at the Fermi level are averaged over about 0.1 eV, so beside a steep edge they take in its tail.", "The rest of the states lies in shells that aren't named, such as most elements' outer s, or in no orbital, as between the atoms. Most metals' empty p shells aren't projected on, so their neighbours' counts and shares take in part of that weight.", "These states are calculated without spin–orbit coupling, which would split W 5d."], "structure": {"cell": {"a": 6.856, "c": 8.37}, "sites": [["V", "9d", 0.2542, 0, 0], ["W", "9e", 0.753, 0, 0.5], ["Ge", "6c", 0, 0, 0.2397]], "relaxed_in": "r²SCAN", "starting_structure": "a guess, made by putting other elements into a structure that a learned potential had relaxed, and scaling its cell"}, "values": {"filled_shells": {"V 3d": {"electrons_per_atom": 4.0, "centre_eV": -2.04, "lower_mark_eV": -4.6, "upper_mark_eV": -0.6}, "W 5d": {"electrons_per_atom": 5.1, "centre_eV": -2.82, "lower_mark_eV": -5.6, "upper_mark_eV": -0.9}, "Ge 4s": {"electrons_per_atom": 1.3, "centre_eV": -10.23, "lower_mark_eV": -11.1, "upper_mark_eV": -6.5}, "Ge 4p": {"electrons_per_atom": 3.1, "centre_eV": -4.39, "lower_mark_eV": -6.4, "upper_mark_eV": -1.7}}, "states_at_the_fermi_level_per_eV_per_atom": 0.38, "mean_states_per_eV_per_atom_in_ranges_from_the_fermi_level": {"−1.5 to 0 eV": 0.84, "−0.3 to 0 eV": 0.3, "0 to 0.3 eV": 0.45, "0 to 1.5 eV": 0.6}, "shares_at_the_fermi_level_percent": {"V 3d": 61, "W 5d": 31, "Ge 4p": 3, "the rest": 4}, "states_at_the_fermi_level_per_eV_per_atom_of_its_element": {"V 3d": 0.63, "W 5d": 0.32, "Ge 4s": 0.006, "Ge 4p": 0.047}}, "ground_state": {"method": "r²SCAN", "program": "our DFT code", "energy_above_hull_meV_per_atom": 32, "magnetic_order": "none"}, "notes_on_the_results": {"notes": ["Within 1.5 eV of the Fermi level the density of states, per eV and atom and averaged over about 0.1 eV, is highest (1.35) at −0.90 eV. It stays above half of that from −1.68 to −0.58 eV, which reaches beyond those 1.5 eV. Within 1.5 eV of the Fermi level it is lowest (0.25) at −0.25 eV."]}, "run_times": {"this_property": ["Our DFT code, r²SCAN single point with density of states (8 atoms, 8×8×8 k-mesh, 14×14×14 k-mesh for the density of states): 26 s on 16 vCPUs (AMD EPYC)."]}}